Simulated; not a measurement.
{"formula": "BaGeB2S6", "space_group": "P1", "property": "band gap", "method": {"name": "HSE06, without phonons or spin–orbit coupling, but for the values that name the coupling", "program": "dft", "known_error": "In our tests on 150 semiconductors to which it gave 1 to 4 eV, HSE06 missed the measured gap by 0.3 eV on average, and was up to about 1 eV too narrow in ionic ones."}, "notes": ["Coordinates of k are in the reciprocal axes of the conventional cell."], "structure": {"cell": {"a": 5.808, "b": 5.972, "c": 6.098, "alpha": 103.01, "beta": 98.23, "gamma": 100.74}, "sites": [["Ba", "1a", 0, 0, 0], ["Ge", "1a", 0.5357, 0.7843, 0.3986], ["B", "1a", 0.3787, 0.5214, 0.799], ["B", "1a", 0.8047, 0.3826, 0.5618], ["S", "1a", 0.108, 0.2837, 0.5994], ["S", "1a", 0.2628, 0.562, 0.0903], ["S", "1a", 0.4233, 0.8278, 0.7372], ["S", "1a", 0.6011, 0.1292, 0.3068], ["S", "1a", 0.6758, 0.4229, 0.8352], ["S", "1a", 0.8702, 0.6635, 0.451]], "relaxed_in": "r²SCAN", "starting_structure": "a guess, made by putting other elements into another crystal's structure, and relaxing or resizing it with learned potentials"}, "values": {"band_gap_eV": 3.57, "gap_type": "indirect", "valence_top_at": "Γ", "conduction_bottom_at": "zone-boundary point k = (0, 0.5, −0.5)", "least_direct_gap_eV": 3.75, "least_direct_gap_at": "zone-boundary point k = (0, 0.5, −0.5)", "band_gap_with_spin_orbit_eV": 3.56}, "ground_state": {"method": "r²SCAN", "program": "dft", "energy_above_hull_meV_per_atom": 0, "band_gap_eV": 2.89, "magnetic_order": "none"}, "notes_on_the_results": {"notes": ["The gap with spin–orbit coupling is HSE06's, less the 0.01 eV that the coupling takes from the gap in r²SCAN on this structure."]}, "run_times": {"this_property": ["HSE06 single point with band energies (10 atoms, 48 k-points, bands at 9 k-points): 27 s on 16 vCPUs (AMD EPYC).", "r²SCAN+SOC single point with band energies (10 atoms, 48 k-points, with a search for the band edges over many further k-points): 30 s on 16 vCPUs (AMD EPYC).", "Together these used 15 vCPU-minutes.", "Of these, the runs added for a study of the band edges with spin–orbit coupling (methods run: r²SCAN+SOC) used 8.0 vCPU-minutes.", "A calculation may also rest on runs that weren't added for it."]}}